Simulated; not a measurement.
{"material": "P6₃/mmc WSe₂(0001) on Pmc2₁ AlGaN₂(100) [wurtzite (11-20)]", "family": "junctions of semiconductors and insulators", "design": {"substrate": "AlGaN2", "film": "WSe2", "fit": 1}, "method": "One abrupt interface between two stoichiometric slabs in vacuum, at 0 K, with the film strained to the substrate. Indices are on the axes of each space group's standard setting. Each crystal was relaxed beforehand in r²SCAN+rVV10 in VASP. The learned potential PET-MAD ranked its faces and endings, and with D3 chose the arrangement, and but for magnetic metals and some other magnets set the film's thinning and inner displacements and each slab's far face, which DFT holds as they are. r²SCAN+rVV10 in our DFT code (PAW, 480 eV, dipole correction) relaxed up to 6 Å on each side of the interface, and the same atoms of each slab alone, for up to three pairs of endings. The values are those of the pair with the highest work of separation less the cost of its two cuts, which is the potential's less what the bare slabs gain in DFT. Band edges are those of the unstrained bulk crystals in HSE06, plus any spin–orbit shift from r²SCAN in VASP, lined up by the atoms' potentials in each slab's middle, and followed to the interface along any field there.", "check_against_measurements": {"summary": "The valence offsets were compared with published measurements on 103 pairs, whatever face was measured, and the conduction offsets on 40, many of them derived from measured gaps. They were 0.91 and 0.93 eV off (root mean square). Half of the valence offsets were within 0.38 eV, but 19 missed by over 1 eV, and the worst by 3.9 eV. Sorted afterwards, those with a face that is said to be made neutral by a partly filled plane, or with a warning of a field, did no better than predicting no change, and those with a gap of over 6 eV were about 1.2 eV off. The work and the dipole are unchecked. About a fifth of the library was added after this comparison: most of its magnets, ordered alloys and semimetals, every crystal of over 24 atoms, and those with Pr, Nd or a noble gas.", "properties": {"valence offset": {"bar": "missed, with a mean error in a change of 0.92 eV, against a bar of 0.35 and 1.76 for predicting no change", "least_change_taken_as_resolved": "0.95 eV"}, "conduction offset": {"bar": "missed, with a mean error in a change of 0.70 eV, against a bar of 0.35 and 1.42 for predicting no change", "least_change_taken_as_resolved": "0.95 eV"}}}, "warnings": ["Under this face, AlGaN₂'s ordered cell has planes with unlike shares of Ga and Al, where a random alloy's are alike. So its bare levels and the values belong to this ordering and ending, and needn't be the alloy's.", "AlGaN₂ is a small ordered cell, which stands for a crystal whose mixed atoms are usually disordered. Its gap and band edges may differ from a random one's by a few tenths of an eV.", "Nothing tests how far the two crystals would react in time, or whether this interface could be grown. Other faces, endings or oxygen contents can give very different values."], "caution": "Some of these results are doubtful; see the notes after them.", "substrate": {"formula": "AlGaN2", "space_group": "Pmc2_1", "lattice_lengths_A": [3.141, 5.435, 5.088], "face": "(100)", "cells_in_the_ending": 1, "outer_planes_before_relaxing": "Ga₂N₂, Al₂N₂ at 1.6 Å", "on_the_relaxed_bare_face": "each element's outermost atom lies at a depth of 0.0 Å for N, 0.2 Å for Ga and 1.5 Å for Al", "hse06_gap_eV": 4.39, "r2scan_rvv10_gap_without_spin_orbit_coupling_eV": 3.55, "spin_orbit_coupling_included": true, "bare_ionisation_energy_eV": 6.97, "bare_electron_affinity_eV": 2.58}, "film": {"formula": "WSe2", "space_group": "P6_3/mmc", "lattice_lengths_A": [3.299, 3.299, 13.083], "face": "(0001)", "cells_in_the_ending": 1, "outer_planes_before_relaxing": "Se, W at 1.7 Å", "on_the_relaxed_bare_face": "each element's outermost atom lies at a depth of 0.0 Å for Se and 1.7 Å for W", "note": "The lattice lengths are the unstrained crystal's, and the bare levels the strained film's.", "hse06_gap_eV": 1.42, "r2scan_rvv10_gap_without_spin_orbit_coupling_eV": 1.12, "spin_orbit_coupling_included": true, "bare_ionisation_energy_eV": 5.05, "bare_electron_affinity_eV": 3.63}, "fit": "6 cells of WSe₂(0001) on 2 of AlGaN₂(100), with [1-100] along [010], in 55.3 Å² and 168 atoms; the film is strained by +2.8% and −4.9% in the plane and +1.0% along its normal", "values": {"valence_offset_eV": 1.62, "conduction_offset_eV": -1.35, "work_of_separation_J_per_m2": 0.38, "shortest_distance_across_A": 3.15, "interface_dipole_eV": -0.3, "alignment": "straddling (type I), with the lower conduction edge in WSe₂ and the higher valence edge in WSe₂"}, "standard_errors": {"valence_offset_eV": 0.14, "conduction_offset_eV": 0.14, "shortest_distance_across_A": 0.02}, "definitions": {"valence_offset_eV": "The film's valence edge less the substrate's.", "conduction_offset_eV": "The film's conduction edge less the substrate's.", "work_of_separation_J_per_m2": "The energy to part the interface into two relaxed slabs, with the film still strained.", "shortest_distance_across_A": "The shortest distance between an atom of the substrate and one of the film.", "interface_dipole_eV": "How far joining raises the film's levels against the substrate's, from where a common vacuum level puts them.", "standard_errors": "Rough allowances for tied endings, a field in a slab, charge in r²SCAN's bands or a semimetal's gap on the k-mesh. They aren't statistical, and leave out the method's own error."}, "search": ["the learned potential PET-MAD, with D3's dispersion, relaxed 32 placings of 2 pairs of endings, and has a work of separation of 0.46 J/m² for this one", "AlGaN₂ ends, before relaxing and in one cell of its face, in Ga₂N₂, Al₂N₂ at 1.6 Å", "WSe₂ ends, before relaxing and in one cell of its face, in Se, W at 1.7 Å", "AlGaN₂'s indices are on its ordered cell's axes, and its (100) is the (11-20) face of its parent wurtzite"], "other_endings": ["in the same DFT with AlGaN₂ ending in Al₂N₂, Ga₂N₂ at 1.6 Å, which ranks 0.00 J/m² behind: valence offset +1.34 eV, conduction offset −1.64 eV, dipole −0.31 eV and work of separation 0.38 J/m², with a bare ionisation energy of 6.69 eV for AlGaN₂ and Se–N nearest across (its joined cell's furthest atom, of Se, moved 1.59 Å; less sure, for a rearranged joined cell and a rearranged bare slab)", "another pair of endings ties with the first, in this ranking or in the potential's alone, so its values could have come first"], "bonding": "shortest distance across 3.15 Å (Se–N, the film's atom first); contacts within 1.17 times their covalent radii and 0.7 Å of both atoms' shortest: none", "structure": {"cell_A": [[0.0, 5.435, 0.0], [-10.175, 0.0, 0.0], [0.0, 0.0, 57.6]], "symbols": "Al Al N N Ga Ga N N Al Al N N Ga Ga N N Al Al N N Ga Ga N N Al Al N N Ga Ga N N Al Al N N Ga Ga N N Al Al N N Ga Ga N N Al Al N N Ga Ga N N Al Al N N Ga Ga N N Al Al N N Ga Ga N N Al Al N N Ga Ga N N Al Al N N Ga Ga N N Al Al N N Ga Ga N N Se W Se Se W Se Se W Se Se W Se Se W Se Se W Se Se W Se Se W Se Se W Se Se W Se Se W Se Se W Se Se W Se Se W Se Se W Se Se W Se Se W Se Se W Se Se W Se Se W Se Se W Se Se W Se Se W Se Se W Se", "substrate_atoms": 96, "positions_from_the_learned_potential_A": [[-2.64, 3.44, 7.31], [-0.09, 1.99, 7.3], [-4.4, 3.59, 7.09], [-1.85, 1.84, 7.09], [-10.17, 4.53, 8.61], [-2.53, 0.9, 8.61], [-1.95, 4.5, 8.66], [-4.49, 0.94, 8.66], [-2.54, 3.61, 10.25], [-10.17, 1.82, 10.25], [-4.44, 3.59, 10.23], [-1.89, 1.84, 10.23], [-10.17, 4.52, 11.8], [-2.54, 0.91, 11.8], [-1.96, 4.49, 11.8], [-4.5, 0.94, 11.8], [-2.54, 3.62, 13.37], [-0.0, 1.82, 13.37], [-4.43, 3.58, 13.37], [-1.89, 1.85, 13.37], [-0.0, 4.52, 14.94], [-2.55, 0.92, 14.94], [-1.96, 4.49, 14.94], [-4.51, 0.94, 14.94], [-2.54, 3.62, 16.51], [-0.0, 1.82, 16.51], [-4.43, 3.58, 16.51], [-1.89, 1.85, 16.51], [-0.0, 4.52, 18.08], [-2.55, 0.92, 18.08], [-1.96, 4.49, 18.08], [-4.51, 0.94, 18.08], [-2.55, 3.62, 19.65], [-0.0, 1.82, 19.64], [-4.44, 3.58, 19.66], [-1.89, 1.85, 19.65], [-0.01, 4.53, 21.19], [-2.55, 0.91, 21.2], [-1.97, 4.49, 21.22], [-4.51, 0.95, 21.22], [-2.54, 3.61, 22.81], [-10.17, 1.84, 22.81], [-4.43, 3.58, 22.81], [-1.88, 1.86, 22.81], [-0.11, 4.71, 24.13], [-2.68, 0.75, 24.15], [-1.92, 4.51, 24.31], [-4.5, 0.93, 24.32], [-7.73, 3.44, 7.31], [-5.18, 1.99, 7.3], [-9.49, 3.59, 7.09], [-6.94, 1.84, 7.09], [-5.08, 4.53, 8.61], [-7.62, 0.9, 8.61], [-7.04, 4.5, 8.66], [-9.58, 0.94, 8.66], [-7.63, 3.61, 10.25], [-5.09, 1.82, 10.25], [-9.53, 3.59, 10.23], [-6.98, 1.84, 10.23], [-5.08, 4.52, 11.8], [-7.63, 0.91, 11.8], [-7.04, 4.49, 11.8], [-9.59, 0.94, 11.8], [-7.63, 3.62, 13.37], [-5.09, 1.82, 13.37], [-9.52, 3.58, 13.37], [-6.98, 1.85, 13.37], [-5.09, 4.52, 14.94], [-7.63, 0.92, 14.94], [-7.05, 4.49, 14.94], [-9.6, 0.94, 14.94], [-7.63, 3.62, 16.51], [-5.09, 1.82, 16.51], [-9.52, 3.58, 16.51], [-6.98, 1.85, 16.51], [-5.09, 4.52, 18.08], [-7.63, 0.92, 18.08], [-7.05, 4.49, 18.08], [-9.6, 0.94, 18.08], [-7.63, 3.62, 19.65], [-5.09, 1.82, 19.65], [-9.52, 3.58, 19.65], [-6.98, 1.85, 19.65], [-5.09, 4.53, 21.21], [-7.64, 0.91, 21.2], [-7.05, 4.48, 21.22], [-9.6, 0.95, 21.22], [-7.63, 3.6, 22.82], [-5.09, 1.83, 22.81], [-9.52, 3.59, 22.79], [-6.98, 1.85, 22.81], [-5.2, 4.66, 24.19], [-7.72, 0.75, 24.19], [-7.02, 4.48, 24.33], [-9.54, 0.96, 24.31], [-1.81, 1.77, 50.51], [-0.12, 2.64, 48.83], [-1.82, 1.77, 47.16], [-0.13, 2.64, 43.82], [-1.83, 1.76, 42.14], [-0.13, 2.64, 40.46], [-1.83, 1.76, 37.2], [-0.13, 2.64, 35.52], [-1.83, 1.76, 33.84], [-0.11, 0.95, 30.67], [-1.82, 0.07, 29.02], [-0.16, 0.96, 27.33], [-5.2, 1.77, 50.51], [-3.51, 2.64, 48.83], [-5.21, 1.77, 47.16], [-3.52, 2.64, 43.82], [-5.22, 1.76, 42.14], [-3.52, 2.64, 40.46], [-5.22, 1.76, 37.2], [-3.52, 2.64, 35.52], [-5.22, 1.76, 33.84], [-3.55, 0.95, 30.65], [-5.22, 0.08, 28.93], [-3.48, 0.96, 27.32], [-3.51, 4.48, 50.51], [-1.82, 5.36, 48.83], [-3.51, 4.49, 47.16], [-1.83, 5.35, 43.82], [-3.52, 4.48, 42.14], [-1.83, 5.35, 40.46], [-3.52, 4.48, 37.2], [-1.83, 5.35, 35.52], [-3.52, 4.48, 33.84], [-1.83, 3.66, 30.68], [-3.52, 2.8, 28.98], [-1.81, 3.67, 27.34], [-8.6, 1.77, 50.51], [-6.9, 2.64, 48.83], [-8.6, 1.77, 47.16], [-6.91, 2.64, 43.82], [-8.61, 1.76, 42.14], [-6.91, 2.64, 40.46], [-8.61, 1.76, 37.2], [-6.91, 2.64, 35.52], [-8.61, 1.76, 33.84], [-6.91, 0.97, 30.6], [-8.61, 0.08, 28.95], [-6.93, 0.96, 27.26], [-6.9, 4.48, 50.51], [-5.21, 5.36, 48.83], [-6.9, 4.49, 47.16], [-5.22, 5.35, 43.82], [-6.91, 4.48, 42.14], [-5.22, 5.35, 40.46], [-6.91, 4.48, 37.2], [-5.22, 5.35, 35.52], [-6.91, 4.48, 33.84], [-5.24, 3.68, 30.61], [-6.91, 2.8, 28.92], [-5.19, 3.67, 27.26], [-0.12, 4.48, 50.51], [-8.6, 5.36, 48.83], [-0.12, 4.49, 47.16], [-8.61, 5.35, 43.82], [-0.13, 4.48, 42.14], [-8.61, 5.35, 40.46], [-0.13, 4.48, 37.2], [-8.61, 5.35, 35.52], [-0.13, 4.48, 33.84], [-8.58, 3.67, 30.63], [-0.13, 2.79, 29.0], [-8.65, 3.67, 27.28]], "relaxed_positions_A": [[-2.64, 3.44, 7.31], [-0.09, 1.99, 7.3], [-4.4, 3.59, 7.09], [-1.85, 1.84, 7.09], [-10.17, 4.53, 8.61], [-2.53, 0.9, 8.61], [-1.95, 4.5, 8.66], [-4.49, 0.94, 8.66], [-2.54, 3.61, 10.25], [-10.17, 1.82, 10.25], [-4.44, 3.59, 10.23], [-1.89, 1.84, 10.23], [-10.17, 4.52, 11.8], [-2.54, 0.91, 11.8], [-1.96, 4.49, 11.8], [-4.5, 0.94, 11.8], [-2.54, 3.62, 13.37], [-0.0, 1.82, 13.37], [-4.43, 3.58, 13.37], [-1.89, 1.85, 13.37], [-0.0, 4.52, 14.94], [-2.55, 0.92, 14.94], [-1.96, 4.49, 14.94], [-4.51, 0.94, 14.94], [-2.54, 3.62, 16.51], [-0.0, 1.82, 16.51], [-4.43, 3.58, 16.51], [-1.89, 1.85, 16.51], [-0.0, 4.52, 18.08], [-2.55, 0.92, 18.08], [-1.96, 4.49, 18.08], [-4.51, 0.94, 18.08], [-2.55, 3.62, 19.65], [0.0, 1.82, 19.65], [-4.44, 3.58, 19.65], [-1.89, 1.85, 19.65], [-0.01, 4.53, 21.2], [-2.55, 0.91, 21.21], [-1.96, 4.49, 21.22], [-4.5, 0.95, 21.22], [-2.54, 3.61, 22.82], [-10.16, 1.83, 22.82], [-4.42, 3.57, 22.81], [-1.88, 1.86, 22.8], [-0.09, 4.68, 24.16], [-2.66, 0.76, 24.17], [-1.91, 4.52, 24.31], [-4.48, 0.92, 24.31], [-7.73, 3.44, 7.31], [-5.18, 1.99, 7.3], [-9.49, 3.59, 7.09], [-6.94, 1.84, 7.09], [-5.08, 4.53, 8.61], [-7.62, 0.9, 8.61], [-7.04, 4.5, 8.66], [-9.58, 0.94, 8.66], [-7.63, 3.61, 10.25], [-5.09, 1.82, 10.25], [-9.53, 3.59, 10.23], [-6.98, 1.84, 10.23], [-5.08, 4.52, 11.8], [-7.63, 0.91, 11.8], [-7.04, 4.49, 11.8], [-9.59, 0.94, 11.8], [-7.63, 3.62, 13.37], [-5.09, 1.82, 13.37], [-9.52, 3.58, 13.37], [-6.98, 1.85, 13.37], [-5.09, 4.52, 14.94], [-7.63, 0.92, 14.94], [-7.05, 4.49, 14.94], [-9.6, 0.94, 14.94], [-7.63, 3.62, 16.51], [-5.09, 1.82, 16.51], [-9.52, 3.58, 16.51], [-6.98, 1.85, 16.51], [-5.09, 4.52, 18.08], [-7.63, 0.92, 18.08], [-7.05, 4.49, 18.08], [-9.6, 0.94, 18.08], [-7.63, 3.62, 19.65], [-5.09, 1.82, 19.65], [-9.52, 3.58, 19.65], [-6.98, 1.85, 19.65], [-5.09, 4.52, 21.22], [-7.64, 0.9, 21.21], [-7.05, 4.48, 21.22], [-9.6, 0.95, 21.22], [-7.62, 3.6, 22.82], [-5.09, 1.82, 22.82], [-9.51, 3.58, 22.79], [-6.97, 1.85, 22.8], [-5.19, 4.65, 24.2], [-7.71, 0.76, 24.2], [-7.02, 4.48, 24.33], [-9.53, 0.93, 24.31], [-1.81, 1.67, 50.68], [-0.12, 2.54, 49.01], [-1.82, 1.67, 47.33], [-0.13, 2.54, 43.99], [-1.83, 1.66, 42.31], [-0.13, 2.54, 40.63], [-1.83, 1.66, 37.38], [-0.13, 2.54, 35.7], [-1.83, 1.66, 34.02], [-0.1, 0.97, 30.71], [-1.82, 0.09, 29.06], [-0.17, 0.98, 27.36], [-5.21, 1.67, 50.68], [-3.51, 2.54, 49.01], [-5.21, 1.67, 47.33], [-3.52, 2.54, 43.99], [-5.22, 1.66, 42.31], [-3.52, 2.54, 40.63], [-5.22, 1.66, 37.38], [-3.52, 2.54, 35.7], [-5.22, 1.66, 34.02], [-3.55, 0.97, 30.69], [-5.21, 0.1, 28.96], [-3.47, 0.98, 27.35], [-3.51, 4.38, 50.68], [-1.82, 5.26, 49.01], [-3.51, 4.39, 47.33], [-1.83, 5.26, 43.99], [-3.52, 4.38, 42.31], [-1.83, 5.25, 40.63], [-3.52, 4.38, 37.38], [-1.83, 5.25, 35.7], [-3.52, 4.38, 34.02], [-1.83, 3.68, 30.73], [-3.51, 2.82, 29.02], [-1.82, 3.69, 27.37], [-8.6, 1.67, 50.68], [-6.9, 2.54, 49.01], [-8.6, 1.67, 47.33], [-6.91, 2.54, 43.99], [-8.61, 1.66, 42.31], [-6.91, 2.54, 40.63], [-8.61, 1.66, 37.38], [-6.91, 2.54, 35.7], [-8.61, 1.66, 34.02], [-6.91, 0.99, 30.63], [-8.62, 0.1, 28.98], [-6.93, 0.98, 27.28], [-6.9, 4.38, 50.68], [-5.21, 5.26, 49.01], [-6.9, 4.39, 47.33], [-5.22, 5.26, 43.99], [-6.91, 4.38, 42.31], [-5.22, 5.25, 40.63], [-6.91, 4.38, 37.38], [-5.22, 5.25, 35.7], [-6.91, 4.38, 34.02], [-5.24, 3.7, 30.64], [-6.92, 2.83, 28.95], [-5.18, 3.69, 27.29], [-0.12, 4.38, 50.68], [-8.6, 5.26, 49.01], [-0.12, 4.39, 47.33], [-8.61, 5.26, 43.99], [-0.13, 4.38, 42.31], [-8.61, 5.25, 40.63], [-0.13, 4.38, 37.38], [-8.61, 5.25, 35.7], [-0.13, 4.38, 34.02], [-8.58, 3.7, 30.66], [-0.13, 2.82, 29.04], [-8.66, 3.69, 27.3]], "largest_force_eV_per_A": 0.033}, "notes_on_the_results": {"warnings": ["The joined cell has rearranged, moving an atom of Se in WSe₂ by 1.6 Å, and another search could end elsewhere.", "Alone, the slab of WSe₂ has rearranged, moving an atom of Se by 1.7 Å, much as in the joined cell. Its bare levels are that slab's, and the work is measured against it."]}, "run_times": ["structure search with the learned potential PET-MAD and D3 (168 atoms): 288 s on 16 vCPUs (Intel Xeon).", "r²SCAN+rVV10 potentials and edges of a bulk crystal in our DFT code, 2 runs (6 to 8 atoms): 5 to 6 s each on 16 vCPUs (AMD EPYC).", "HSE06 band edges of a bulk crystal in our DFT code, 2 runs (6 to 8 atoms): 7 to 15 s each on 16 vCPUs (AMD EPYC).", "r²SCAN+rVV10 relaxation of a slab in our DFT code, 5 runs (72 to 168 atoms): 52 to 617 s each on 16 vCPUs (AMD EPYC, Intel Xeon).", "r²SCAN+rVV10 single point of a slab in our DFT code, 5 runs (72 to 168 atoms): 21 to 193 s each on 16 vCPUs (AMD EPYC)."]}